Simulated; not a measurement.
{"series": "Reactions with PH3 in the gas: protolysis, by its H–PH2, at a precursor's H", "what_changes": "the precursor, which may be a fragment of one or the product of its earlier exchanges, and may never have been made", "about": "These values are gathered from the members' own records, and the series may have further members that aren't given here. A pair of members is compared in the methods that have both. The methods disagree on it if two put it in opposite orders, each by more than any stated margin, and it's otherwise too close to tell if one is within that margin. Signs are counted likewise. A percentage is null where the mean size is within the margin. Agreement between methods doesn't show that they're right.", "quantities": [{"quantity": "the reaction's enthalpy at 298 K, in kJ/mol", "methods_and_checks": ["Single points in def2-TZVPD in PySCF, on ωB97X-D3(BJ) structures (or in a few cases ωB97X-V's) that the learned potential OrbMol-v2 proposed, with harmonic thermal terms. Each is one reaction of free molecules in the gas, which was listed by rule, and the pair may react faster in another way. Against measurements on small molecules, ωB97M-V missed three of our five marks. Its reaction enthalpies are off by 7 kJ/mol on average (8%) in 27 cases with no transition metal, which passed, and by 20 (24%) in 14 with one, which missed. Its 16 rates of abstraction are off threefold on average, which passed. Its 12 other rates are off twentyfold, and their changes between like cases by 106%, which missed. The worst are its only two of transition metals: Ti(NMe2)4 with NH3 is ten million times too slow, for no known reason, and Fe(CO)4 with H2, which changes spin, 20,000 times too fast. Its 20 activation energies are off by 7 kJ/mol (42%), which missed. In that order CCSD(T), which lacks that Ti case, is off by 6%, 16%, elevenfold, eightfold and 21%. Four more cases have no calculated rate. Nearly all the rates are of silanes and germanes, and none is of Mo, W, Ru, Rh or Ir, nor of an exchange between centres, a silylation, an addition to an oxo or a transfer of O."], "members": [{"member": "AlH(CH3)2 + PH3 → Al(CH3)2(PH2) + H2", "ωB97M-V": -33.1, "PW6B95-D3(BJ)": -38.6, "PBE0-D3(BJ)": -42.5, "r²SCAN-D4": -44.4}, {"member": "GeH4 + PH3 → GeH3PH2 + H2", "ωB97M-V": -5.0, "PW6B95-D3(BJ)": -9.2, "PBE0-D3(BJ)": -11.4, "r²SCAN-D4": -12.2}, {"member": "RhH(CO)4 + PH3 → Rh(PH2)(CO)4 + H2", "ωB97M-V": 9.4, "PW6B95-D3(BJ)": 1.1, "PBE0-D3(BJ)": 1.7, "r²SCAN-D4": -1.2}, {"member": "SiH(CH3)3 + PH3 → CH3Si(CH3)2PH2 + H2", "ωB97M-V": -8.2, "PW6B95-D3(BJ)": -11.3, "PBE0-D3(BJ)": -16.4, "r²SCAN-D4": -16.5}, {"member": "SiH(N(CH3)2)3 + PH3 → CH3N(CH3)Si(N(CH3)2)(PH2)N(CH3)CH3 + H2", "ωB97M-V": -6.9, "PW6B95-D3(BJ)": -11.8, "PBE0-D3(BJ)": -14.6, "r²SCAN-D4": -14.6}, {"member": "SiH2Cl2 + PH3 → PH2SiHCl2 + H2", "ωB97M-V": -8.8, "PW6B95-D3(BJ)": -13.0, "PBE0-D3(BJ)": -17.0, "r²SCAN-D4": -17.4}, {"member": "SiH2I2 + PH3 → PH2SiHI2 + H2", "ωB97M-V": -11.5, "PW6B95-D3(BJ)": -16.8, "PBE0-D3(BJ)": -20.3, "r²SCAN-D4": -19.5}, {"member": "SiH3N(CH3)2 + PH3 → CH3N(CH3)SiH2PH2 + H2", "ωB97M-V": -10.2, "PW6B95-D3(BJ)": -14.1, "PBE0-D3(BJ)": -18.9, "r²SCAN-D4": -20.1}, {"member": "SiHCl3 + PH3 → PH2SiCl3 + H2", "ωB97M-V": -8.9, "PW6B95-D3(BJ)": -12.9, "PBE0-D3(BJ)": -16.9, "r²SCAN-D4": -16.8}, {"member": "TaH3Cp2 + PH3 → TaH2(PH2)Cp2 + H2 (Cp is cyclopentadienyl, C5H5)", "ωB97M-V": -15.8, "PW6B95-D3(BJ)": -24.7, "PBE0-D3(BJ)": -23.8, "r²SCAN-D4": -20.3}, {"member": "WH2Cp2 + PH3 → WH(PH2)Cp2 + H2 (Cp is cyclopentadienyl, C5H5)", "ωB97M-V": 2.8, "PW6B95-D3(BJ)": -5.4, "PBE0-D3(BJ)": -3.8, "r²SCAN-D4": -0.6}], "agreement": {"margin": 4.0, "all methods": {"on_each_member's_sign": {"agree": 9, "disagree": 0, "too_close_to_tell": 2}, "on_each_pair's_order": {"agree": 30, "disagree": 0, "too_close_to_tell": 25}}, "PW6B95-D3(BJ) against ωB97M-V": {"on_each_member's_sign": {"agree": 9, "disagree": 0, "too_close_to_tell": 2}, "on_each_pair's_order": {"agree": 36, "disagree": 0, "too_close_to_tell": 19}, "mean_difference": -5.5, "mean_absolute_difference_as_percent_of_the_mean_size": 50.2, "mean_absolute_difference_in_changes_between_members_as_percent_of_their_mean_size": 20.1}, "PBE0-D3(BJ) against ωB97M-V": {"on_each_member's_sign": {"agree": 9, "disagree": 0, "too_close_to_tell": 2}, "on_each_pair's_order": {"agree": 36, "disagree": 0, "too_close_to_tell": 19}, "mean_difference": -7.97, "mean_absolute_difference_as_percent_of_the_mean_size": 72.7, "mean_absolute_difference_in_changes_between_members_as_percent_of_their_mean_size": 8.9}, "r²SCAN-D4 against ωB97M-V": {"on_each_member's_sign": {"agree": 9, "disagree": 0, "too_close_to_tell": 2}, "on_each_pair's_order": {"agree": 31, "disagree": 0, "too_close_to_tell": 24}, "mean_difference": -7.95, "mean_absolute_difference_as_percent_of_the_mean_size": 72.5, "mean_absolute_difference_in_changes_between_members_as_percent_of_their_mean_size": 23.7}}}, {"quantity": "the enthalpy of the fastest path's highest saddle over the free reactants at 298 K, in kJ/mol", "methods_and_checks": ["Single points in def2-TZVPD in PySCF, on ωB97X-D3(BJ) structures (or in a few cases ωB97X-V's) that the learned potential OrbMol-v2 proposed, with harmonic thermal terms. Each is one reaction of free molecules in the gas, which was listed by rule, and the pair may react faster in another way. Against measurements on small molecules, ωB97M-V missed three of our five marks. Its reaction enthalpies are off by 7 kJ/mol on average (8%) in 27 cases with no transition metal, which passed, and by 20 (24%) in 14 with one, which missed. Its 16 rates of abstraction are off threefold on average, which passed. Its 12 other rates are off twentyfold, and their changes between like cases by 106%, which missed. The worst are its only two of transition metals: Ti(NMe2)4 with NH3 is ten million times too slow, for no known reason, and Fe(CO)4 with H2, which changes spin, 20,000 times too fast. Its 20 activation energies are off by 7 kJ/mol (42%), which missed. In that order CCSD(T), which lacks that Ti case, is off by 6%, 16%, elevenfold, eightfold and 21%. Four more cases have no calculated rate. Nearly all the rates are of silanes and germanes, and none is of Mo, W, Ru, Rh or Ir, nor of an exchange between centres, a silylation, an addition to an oxo or a transfer of O."], "members": [{"member": "AlH(CH3)2 + PH3 → Al(CH3)2(PH2) + H2", "ωB97M-V": 67.6, "PW6B95-D3(BJ)": 52.9, "PBE0-D3(BJ)": 37.8, "r²SCAN-D4": 31.5}, {"member": "GeH4 + PH3 → GeH3PH2 + H2", "ωB97M-V": 258.6, "PW6B95-D3(BJ)": 242.8, "PBE0-D3(BJ)": 226.8, "r²SCAN-D4": 225.1}, {"member": "SiH(CH3)3 + PH3 → CH3Si(CH3)2PH2 + H2", "ωB97M-V": 257.4, "PW6B95-D3(BJ)": 242.8, "PBE0-D3(BJ)": 224.7, "r²SCAN-D4": 224.7}, {"member": "SiH(N(CH3)2)3 + PH3 → CH3N(CH3)Si(N(CH3)2)(PH2)N(CH3)CH3 + H2", "ωB97M-V": 249.2, "PW6B95-D3(BJ)": 231.6, "PBE0-D3(BJ)": 221.4, "r²SCAN-D4": 217.4}, {"member": "SiH2Cl2 + PH3 → PH2SiHCl2 + H2", "ωB97M-V": 233.0, "PW6B95-D3(BJ)": 216.1, "PBE0-D3(BJ)": 198.0, "r²SCAN-D4": 198.2}, {"member": "SiH2I2 + PH3 → PH2SiHI2 + H2", "ωB97M-V": 229.6, "PW6B95-D3(BJ)": 210.4, "PBE0-D3(BJ)": 192.2, "r²SCAN-D4": 193.4}, {"member": "SiH3N(CH3)2 + PH3 → CH3N(CH3)SiH2PH2 + H2", "ωB97M-V": 217.1, "PW6B95-D3(BJ)": 198.7, "PBE0-D3(BJ)": 183.6, "r²SCAN-D4": 180.3}, {"member": "SiHCl3 + PH3 → PH2SiCl3 + H2", "ωB97M-V": 239.4, "PW6B95-D3(BJ)": 222.6, "PBE0-D3(BJ)": 204.4, "r²SCAN-D4": 205.3}, {"member": "TaH3Cp2 + PH3 → TaH2(PH2)Cp2 + H2 (Cp is cyclopentadienyl, C5H5)", "ωB97M-V": 174.6, "PW6B95-D3(BJ)": 152.8, "PBE0-D3(BJ)": 153.9, "r²SCAN-D4": 152.3}], "agreement": {"margin": 4.0, "all methods": {"on_each_member's_sign": {"agree": 9, "disagree": 0}, "on_each_pair's_order": {"agree": 33, "disagree": 0, "too_close_to_tell": 3}}, "PW6B95-D3(BJ) against ωB97M-V": {"on_each_member's_sign": {"agree": 9, "disagree": 0}, "on_each_pair's_order": {"agree": 34, "disagree": 0, "too_close_to_tell": 2}, "mean_difference": -17.3, "mean_absolute_difference_as_percent_of_the_mean_size": 8.1, "mean_absolute_difference_in_changes_between_members_as_percent_of_their_mean_size": 4.4}, "PBE0-D3(BJ) against ωB97M-V": {"on_each_member's_sign": {"agree": 9, "disagree": 0}, "on_each_pair's_order": {"agree": 33, "disagree": 0, "too_close_to_tell": 3}, "mean_difference": -31.5, "mean_absolute_difference_as_percent_of_the_mean_size": 14.7, "mean_absolute_difference_in_changes_between_members_as_percent_of_their_mean_size": 9.3}, "r²SCAN-D4 against ωB97M-V": {"on_each_member's_sign": {"agree": 9, "disagree": 0}, "on_each_pair's_order": {"agree": 34, "disagree": 0, "too_close_to_tell": 2}, "mean_difference": -33.1, "mean_absolute_difference_as_percent_of_the_mean_size": 15.5, "mean_absolute_difference_in_changes_between_members_as_percent_of_their_mean_size": 7.3}}}]}